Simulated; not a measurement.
{"formula": "MgRu5Al6", "space_group": "Immm", "property": "orbital make-up of the electronic states", "method": {"name": "r²SCAN, with Löwdin's projections of the states", "program": "our DFT code", "known_error": "In our tests on 61 crystals, our DFT code and VASP agreed within 0.05 eV on a centre and 1 point on a share nine times in ten, but another choice of orbitals often changes a share by 10 to 60% of itself, and typically moves a centre by 0.1 eV, or by 0.3 for an early metal's d and 0.7 for a metal's p."}, "notes": ["Our DFT code projects the states on free atoms' orbitals, made orthogonal by Löwdin's method, and our own script averages over energy, so counts and shares are approximate.", "A shell's centre is the mean energy of the middle 80% of its filled states, over all its element's atoms, and its marks are the means around their 10% and 90% points. Its count includes its share of the bonds, so a formally empty shell has one too.", "Energies are from the Fermi level, and states are counted down to −12 eV, or −17 for Al 3p. A shell may have gaps between its marks, so its centre is a mean and needn't be a level. Weight in a distant band can pull a mark far out, and the centre too.", "Densities of states are of both spins, and are converged to about 5%, except beside narrow peaks and in dips. Those at the Fermi level are averaged over about 0.1 eV, so beside a steep edge they take in its tail.", "The rest of the states lies in shells that aren't named, such as most elements' outer s, or in no orbital, as between the atoms. Most metals' empty p shells aren't projected on, so their neighbours' counts and shares take in part of that weight."], "values": {"filled_shells": {"Ru 4d": {"electrons_per_atom": 7.7, "centre_eV": -2.21, "lower_mark_eV": -4.8, "upper_mark_eV": -0.7}, "Al 3p": {"electrons_per_atom": 2.1, "centre_eV": -3.82, "lower_mark_eV": -7.2, "upper_mark_eV": -1.1}}, "states_at_the_fermi_level_per_eV_per_atom": 0.22, "mean_states_per_eV_per_atom_in_ranges_from_the_fermi_level": {"−1.5 to 0 eV": 0.97, "−0.3 to 0 eV": 0.3, "0 to 0.3 eV": 0.18, "0 to 1.5 eV": 0.28}, "shares_at_the_fermi_level_percent": {"Ru 4d": 64, "Al 3p": 25, "the rest": 11}, "states_at_the_fermi_level_per_eV_per_atom_of_its_element": {"Ru 4d": 0.34, "Al 3p": 0.11}}, "structure": {"cell": {"a": 4.25, "b": 6.166, "c": 12.561}, "sites": [["Mg", "2a", 0, 0, 0], ["Ru", "2d", 0.5, 0, 0.5], ["Ru", "4i", 0, 0, 0.3296], ["Ru", "4j", 0.5, 0, 0.1496], ["Al", "4h", 0, 0.2162, 0.5], ["Al", "8l", 0, 0.2685, 0.1763]], "relaxed_in": "r²SCAN", "starting_structure": "a guess, made by putting other elements into another crystal's structure, and relaxing or resizing it with learned potentials"}, "ground_state": {"method": "r²SCAN", "program": "our DFT code", "energy_above_hull_meV_per_atom": 0, "magnetic_order": "none"}, "notes_on_the_results": {"notes": ["Within 1.5 eV of the Fermi level the density of states, per eV and atom and averaged over about 0.1 eV, is highest (1.45) at −1.25 eV. It stays above half of that from −2.03 to −0.48 eV, which reaches beyond those 1.5 eV. Within 1.5 eV of the Fermi level it is lowest (0.14) at +0.50 eV."]}, "run_times": {"this_property": ["Our DFT code, r²SCAN single point with density of states (12 atoms, 9×9×9 k-mesh, 16×16×16 k-mesh for the density of states): 44 s on 16 vCPUs (AMD EPYC)."]}}